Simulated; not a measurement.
{"formula": "Hf4Mn", "space_group": "I4/m", "property": "Bader charges", "method": {"name": "r²SCAN, with Bader's analysis of the density", "program": "our DFT code", "known_error": "In our tests on over 100 crystals, our DFT code's and VASP's mean charges of an element differed by 0.01 e in the median, and by about 0.3 e at most, in perchlorates, where our DFT code's match a calculation with all the electrons."}, "notes": ["A Bader charge is not an oxidation state: in a salt it's usually smaller, and in an alloy it also counts how the atoms share the space.", "Our own script averages the atoms' charges, and gives any maximum of the density on a bond between two like atoms of a non-metal or metalloid to those atoms.", "Electrons between the atoms, as in an electride, count as an atom's unless the density has a maximum there.", "The values leave out spin–orbit coupling."], "structure": {"cell": {"a": 7.801, "c": 3.231}, "sites": [["Hf", "8h", 0.233, 0.4162, 0], ["Mn", "2a", 0, 0, 0]], "relaxed_in": "r²SCAN", "starting_structure": "a guess, made by putting other elements into a known structure and scaling its cell"}, "values": {"mean_charges_e": {"Hf": 0.41, "Mn": -1.63}, "mean_basin_volumes_Å3": {"Hf": 19.6, "Mn": 19.7}}, "ground_state": {"method": "r²SCAN", "program": "our DFT code", "energy_above_hull_meV_per_atom": 82, "magnetic_order": "none"}, "run_times": {"this_property": ["Our DFT code, r²SCAN single point with Bader charges (5 atoms, 1,029 k-points): 31 s on 4 vCPUs (AMD EPYC)."]}}